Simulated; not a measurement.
{"series": "Adsorption of compounds of Zr on bare GaN(10-10)", "what_changes": "the ligands", "about": "These values are gathered from the members' own records, and the series may have further members that aren't given here. A pair of members is compared in the methods that have both. The methods disagree on it if two put it in opposite orders, each by more than any stated margin, and it's otherwise too close to tell if one is within that margin. Signs are counted likewise. A percentage is null where the mean size is within the margin. Agreement between methods doesn't show that they're right.", "quantities": [{"quantity": "adsorption energy, in eV", "methods_and_checks": ["Plane-wave PAW DFT, with one adsorbate in a periodic slab's cell. A learned potential proposed the poses, r²SCAN+rVV10 relaxed the best, and the other functionals took its lowest structure, which they relaxed again on metals and left as it was elsewhere, so another form may be lower in them. Each value is for the lowest structure found in which the adsorbate stays whole, counted from the clean slab and the free adsorbate, and is negative for binding. A member that reacted in every start, or in effect in its lowest structure, is missing. Reactions weren't searched for and no barrier was calculated, so a member with no remark on a lower product may be only metastable too. Members can also differ in their cell, as each one's coverage shows, and unlike surfaces in their slab's thickness and in how fully they're ended."], "members": [{"member": "ZrCl4", "note": "1.0 per nm²; Zr bonded to the surface's N at 2.10 Å; its class is unchecked against measurements", "r²SCAN+rVV10": -4.14, "rev-vdW-DF2": -3.59, "RPBE-D3": -3.53, "HSE06-D3": -4.55, "ωB97M-V": -4.31}, {"member": "Zr(NMe2)4", "note": "0.6 per nm²; Zr bonded to the surface's N at 2.24 Å, with 2 Zr–N bonds much stretched; its class is unchecked against measurements; its own record has a doubt", "r²SCAN+rVV10": -4.94, "rev-vdW-DF2": -4.24, "RPBE-D3": -4.17, "HSE06-D3": -5.09, "ωB97M-V": -5.26}, {"member": "ZrCp(NMe2)3", "note": "0.6 per nm²; Zr bonded to the surface's N at 2.25 Å, with 2 Zr–N bonds much stretched; its class is unchecked against measurements; its own record has a doubt", "r²SCAN+rVV10": -3.85, "rev-vdW-DF2": -3.26, "RPBE-D3": -3.33, "HSE06-D3": -4.11, "ωB97M-V": -4.15}, {"member": "Zr(NEtMe)4", "note": "0.6 per nm²; Zr bonded to the surface's N at 2.18 Å, with 1 Zr–N bond much stretched; its class is unchecked against measurements; its own record has a doubt", "r²SCAN+rVV10": -4.7, "rev-vdW-DF2": -4.04, "RPBE-D3": -4.17, "HSE06-D3": -5.01, "ωB97M-V": -5.02}], "agreement": {"margin": 0.05, "all methods": {"on_each_member's_sign": {"agree": 4, "disagree": 0}, "on_each_pair's_order": {"agree": 5, "disagree": 0, "too_close_to_tell": 1}}, "rev-vdW-DF2 against r²SCAN+rVV10": {"on_each_member's_sign": {"agree": 4, "disagree": 0}, "on_each_pair's_order": {"agree": 6, "disagree": 0}, "mean_difference": 0.625, "mean_absolute_difference_as_percent_of_the_mean_size": 14.2, "mean_absolute_difference_in_changes_between_members_as_percent_of_their_mean_size": 13.6}, "RPBE-D3 against r²SCAN+rVV10": {"on_each_member's_sign": {"agree": 4, "disagree": 0}, "on_each_pair's_order": {"agree": 5, "disagree": 0, "too_close_to_tell": 1}, "mean_difference": 0.608, "mean_absolute_difference_as_percent_of_the_mean_size": 13.8, "mean_absolute_difference_in_changes_between_members_as_percent_of_their_mean_size": 21.7}, "HSE06-D3 against r²SCAN+rVV10": {"on_each_member's_sign": {"agree": 4, "disagree": 0}, "on_each_pair's_order": {"agree": 6, "disagree": 0}, "mean_difference": -0.282, "mean_absolute_difference_as_percent_of_the_mean_size": 6.4, "mean_absolute_difference_in_changes_between_members_as_percent_of_their_mean_size": 21.7}, "ωB97M-V against r²SCAN+rVV10": {"on_each_member's_sign": {"agree": 4, "disagree": 0}, "on_each_pair's_order": {"agree": 6, "disagree": 0}, "mean_difference": -0.277, "mean_absolute_difference_as_percent_of_the_mean_size": 6.3, "mean_absolute_difference_in_changes_between_members_as_percent_of_their_mean_size": 12.3}}}]}